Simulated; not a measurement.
{"formula": "GaPo", "space_group": "P-6m2", "property": "band gap", "method": {"name": "HSE06, without phonons or spin–orbit coupling, but for the values that name the coupling", "program": "dft", "known_error": "In our tests on 27 semiconductors to which it gave under 1 eV, HSE06 missed the measured gap by 0.2 eV on average."}, "notes": ["The change that spin–orbit coupling makes to the gap is from HSE06 made self-consistent with it.", "The remaining notes are on the crystal's structure and ground state.", "Nearly all the compounds of Po from which the hull is built are copies of like elements' compounds, so a missing competing phase is likelier than usual."], "caution": "Some of these results are doubtful; see the notes after them.", "values": {"band_gap_eV": 0.13, "gap_type": "direct", "valence_top_at": "Γ", "conduction_bottom_at": "Γ", "least_direct_gap_eV": 0.13, "band_gap_with_spin_orbit_eV": 0.14, "gap_type_with_spin_orbit": "indirect", "least_direct_gap_with_spin_orbit_eV": 0.22}, "structure": {"cell": {"a": 4.202, "c": 17.054}, "sites": [["Ga", "2g", 0, 0, 0.0712], ["Ga", "2h", "1/3", "2/3", 0.4288], ["Po", "2g", 0, 0, 0.3517], ["Po", "2i", "2/3", "1/3", 0.1485]], "relaxed_in": "r²SCAN+rVV10", "starting_structure": "a guess, made by putting other elements into another crystal's structure, with its cell estimated from like compounds, by learned potentials and a fit to DFT's volumes"}, "ground_state": {"method": "r²SCAN+rVV10", "program": "dft", "energy_above_hull_meV_per_atom": 11, "band_gap_eV": 0.0, "band_gap_with_spin_orbit_eV": 0.0, "magnetic_order": "none"}, "notes_on_the_results": {"notes": ["In so narrow a gap the coupling may have inverted the bands, which this calculation doesn't check.", "The remaining notes are on the crystal's structure and ground state.", "The crystal lies 11 meV per atom above another structure of this formula, one built by analogy with a form of GaTe, in space group C2/m.", "The ground state's bands, in r²SCAN+rVV10, touch or overlap only slightly, and that functional can close a real gap."]}, "run_times": {"this_property": ["HSE06 single point with band energies, 7 runs (8 atoms): from 48 s (50 k-points, bands at 3 k-points) to 2.1 min (98 k-points, bands at 3 k-points) on 16 vCPUs (Intel Xeon), summing to 10 min.", "HSE06+SOC single point with band energies, 6 runs (8 atoms, 50 k-points): from 3.7 min (bands at 2 k-points) to 29 min (bands at 14 k-points) on 32 vCPUs (Intel Xeon), summing to 99 min.", "Together these used 55 vCPU-hours."]}}